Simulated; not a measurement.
{"formula": "Cs2Pd(NO3)4", "space_group": "P2_1/c", "property": "orbital make-up of the electronic states", "method": {"name": "r²SCAN, with Löwdin's projections of the states", "program": "our DFT code", "known_error": "In our tests on 61 crystals, our DFT code and VASP agreed within 0.05 eV on a centre and 1 point on a share nine times in ten, but another choice of orbitals often changes a share by 10 to 60% of itself, and typically moves a centre by 0.1 eV, or by 0.3 for an early metal's d and 0.7 for a metal's p."}, "notes": ["Our DFT code projects the states on free atoms' orbitals, made orthogonal by Löwdin's method, and our own script averages over energy, so counts and shares are approximate.", "A shell's centre is the mean energy of the middle 80% of its filled states, over all its element's atoms, and its marks are the means around their 10% and 90% points. Its count includes its share of the bonds, so a formally empty shell has one too.", "What a shell has below the lowest energy that is counted, as in the 2s bands of N, O and F, is left out, so its count can be short.", "Energies are from the valence-band top, and states are counted down to −12 eV, or −17 for Cs 5p. A shell may have gaps between its marks, so its centre is a mean and needn't be a level. Weight in a distant band can pull a mark far out, and the centre too.", "The shares of the highest filled and the lowest empty state are means over any states that are degenerate with them. Those within 0.3 eV can differ, since a flatter band nearby can outweigh that state.", "The rest of the states lies in shells that aren't named, such as most elements' outer s, or in no orbital, as between the atoms. Most metals' empty p shells aren't projected on, so their neighbours' counts and shares take in part of that weight.", "The empty d shell of Cs isn't projected on, so the other atoms' shares take in part of that weight.", "These states are calculated without spin–orbit coupling, which would split Cs 5p.", "The remaining notes are on the crystal's structure and ground state.", "In our tests on compounds of Rh, Ir, Pd, Pt or Au with oxygen or a halogen, the gap in r²SCAN was typically 30 to 50% narrower than HSE06's, which may itself be too wide."], "structure": {"cell": {"a": 7.938, "b": 8.356, "c": 10.271, "beta": 102.73}, "sites": [["Cs", "4e", 0.3435, 0.0748, 0.6837], ["Pd", "2a", 0, 0, 0], ["N", "4e", 0.1703, 0.0231, 0.2769], ["N", "4e", 0.3233, 0.6508, 0.4882], ["O", "4e", 0.0659, 0.5801, 0.7894], ["O", "4e", 0.1646, 0.0892, 0.1602], ["O", "4e", 0.2021, 0.5583, 0.4213], ["O", "4e", 0.2867, 0.0729, 0.3684], ["O", "4e", 0.3083, 0.7099, 0.5946], ["O", "4e", 0.4488, 0.6719, 0.4379]], "relaxed_in": "r²SCAN", "starting_structure": "a guess, made by putting other elements into another crystal's structure, and relaxing or resizing it with learned potentials"}, "values": {"filled_shells": {"Cs 5p": {"electrons_per_atom": 6.0, "centre_eV": -6.57, "lower_mark_eV": -7.0, "upper_mark_eV": -6.2}, "Pd 4d": {"electrons_per_atom": 8.6, "centre_eV": -1.5, "lower_mark_eV": -5.2, "upper_mark_eV": -0.2}, "N 2p": {"electrons_per_atom": 1.8, "centre_eV": -8.56, "lower_mark_eV": -9.0, "upper_mark_eV": -7.8}, "O 2p": {"electrons_per_atom": 4.5, "centre_eV": -4.04, "lower_mark_eV": -9.1, "upper_mark_eV": -1.3}}, "shares_within_0.3_eV_of_the_valence_band_top_percent": {"Pd 4d": 60, "O 2p": 33, "the rest": 7}, "shares_within_0.3_eV_of_the_conduction_band_bottom_percent": {"Pd 4d": 53, "O 2p": 38, "N 2p": 1, "the rest": 8}, "shares_of_the_highest_filled_state_percent": {"Pd 4d": 60, "O 2p": 33, "the rest": 7}, "shares_of_the_lowest_empty_state_percent": {"Pd 4d": 53, "O 2p": 38, "N 2p": 1, "the rest": 8}}, "ground_state": {"method": "r²SCAN", "program": "our DFT code", "energy_above_hull_meV_per_atom": 0, "magnetic_order": "none"}, "notes_on_the_results": {"notes": ["The highest energy at which Cs 5p holds most of the states is −6.36 eV, and the next band begins 1.60 eV above that."]}, "run_times": {"this_property": ["Our DFT code, r²SCAN single point with density of states (38 atoms, 36 k-points, 294-point k-mesh for the density of states): 1.8 min on 16 vCPUs (Intel Xeon)."]}}